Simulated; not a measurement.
{"property": "local vibrational modes of a defect", "host": "β-Ga₂O₃", "formula": "Ga2O3", "defect": "Na on a site of Ga", "symbol": "Na_Ga", "charge": "-2", "space_group_of_the_host": "C2/m", "series": ["Local modes of an atom on a site of Ga in β-Ga₂O₃", "Local modes of Na_Ga in β-Ga₂O₃, by charge", "Local modes of Na_Ga(-2) across hosts"], "method": "Every value is calculated by DFT, and not measured, in the plane-wave PAW program VASP 6.6.1, and is in the meta-GGA r²SCAN unless it's under another method's name. The cell has 170 sites, on the lattice of r²SCAN in our DFT code, with one mean-value k-point, a cutoff of 500 eV and the PAW files Ga_d_GW, Na_pv and O_GW_new. Its charge has a uniform background, and its forces no correction for that. Each run began with a rough one in PBEsol, from neutral atoms, whose mismatch in charge can set off a BRMIX warning there. The form and spin that it starts from were the lowest at this charge in HSE06, in a search of many sites, shapes and spins in our DFT code, in which this charge is stable for some Fermi levels. That leaves out states whose carrier spreads into the host's bands. Such a search misses a lower form in about 4% of cases. r²SCAN relaxed that start, and moved the light atom (Na#1) by ±0.02 Å along three axes. The other force constants began as the perfect supercell's in r²SCAN, with guessed springs for new bonds. Those that a local mode needs were then calculated, by further moves along it, until at least 95% of it lay along calculated moves. That analysis is by our own code. To compare methods, r²SCAN, the screened hybrid HSE06 and the GGAs PBEsol and RPBE were each set to relax the defect in a cell of 80 sites with one k-point, and to move one light atom there along its stiffest axis. All keep that one lattice. Each method's own would change its values. There is no dispersion term, spin–orbit coupling, temperature or zero-point expansion of the lattice.", "lab_check": "For modes of heavier atoms, r²SCAN passed a check against 45 measured lines in semiconductors, with none in an oxide. It found no mode for one. Its harmonic values of the rest were 2.0% off on average and 9% at worst, and its changes between defects in one host were 8% off, with the right sign in 269 of the 270 that were over 3%. HSE06 was about 2% off, and PBEsol and RPBE 3 to 4% too low. Over both H and heavier atoms, 45 isotope shifts were 4.6% off. Most of the measured lines were read in abstracts, reviews and tables, and no mode in a gap of the host's bands was among them.", "known_error": "Most defects' modes in such crystals differ by under 3% between this cell and a smaller one. But among those for which the smaller was given up, as here, they differed by up to 15%, and no cell larger than this one was tried. Harder PAW files at 950 eV changed 115 defects' modes by 0.5% on average and 7% at most. Moving every atom changed three defects' by at most 0.2%. A mode near a band's edge can count as local in one cell and not in another, and one can be missed if it's weakly localised, above all in a gap, or if it lies mostly on a displaced neighbour. Under 1,000 cm⁻¹ HSE06's values, which come from its forces, are now and then rough. ", "definitions": "A local mode here lies outside the perfect crystal's phonon bands (over 1% above their top, or in a gap and 2.5% clear of them), and has at least 30% of its kinetic energy on the light atoms and their neighbours. The defect's other atoms may have modes of their own, which are given apart, and only where they were calculated and lie over 2% above the bands. The point group is that of the atoms within about 3 Å of the defect, to 0.05 Å. Modes that it makes degenerate are given as one, at their mean, since the cell's shape and its k-points can split them, and can lower the point group too. Wavenumbers are harmonic unless they're called anharmonic, and are for each element's commonest isotope. Whether a mode shows in infrared absorption or Raman scattering isn't calculated. A light atom's force constants and own wavenumbers are with every other atom held, along its three principal axes, and aren't lines of a spectrum. Its quartiles are those of the wavenumbers among which its kinetic energy along that axis is shared once all atoms move. Inside the host's bands these are rough, since they rest mostly on the perfect crystal's force constants, and are no sharp lines. A small v is a vacancy.", "notes": ["A smaller cell, of 80 sites, was tried first and given up. A light atom's bond came out 1.2% off the search's."], "structure_in_r²SCAN": {"shape": "One Na lies on a 6-fold site of Ga, with 6 O at 2.11 to 2.28 Å.", "point_group": "Cs", "atoms_Å": {"Na#1": "0.000 0.000 0.000", "O#2": "-2.081 0.000 -0.349", "O#3": "0.554 -1.745 -1.218", "O#4": "0.555 1.743 -1.223", "O#5": "2.027 -0.001 0.879", "O#6": "-0.158 1.703 1.505", "O#7": "-0.161 -1.704 1.510"}, "largest_force_left_eV/Å": 0.009}, "electrons_in_r²SCAN": {"net_spin_μB": 0, "least_gap_within_one_spin_at_the_k_point_eV": 3.27, "energies_of_other_net_spins_above_it_unrelaxed_with_80_sites_and_one_k_point_eV": {"2 μB": 3.87}}, "top_of_the_host's_phonon_bands_in_r²SCAN": "809 cm⁻¹, from the force constants of a perfect cell of 170 sites. Those lack the long-range field of the longest longitudinal optical waves, which may lie higher, or in a gap. Without that field a gap among the optical bands can also close, and a mode in it then isn't listed.", "local_modes": "In r²SCAN none was found about Na#1, whose motion is shared among the host's own modes, or only weakly localised.", "light_atoms_in_r²SCAN": [{"atom": "Na#1", "neighbours_Å": {"O#2": 2.11, "O#3": 2.199, "O#4": 2.201, "O#5": 2.21, "O#6": 2.278, "O#7": 2.282}, "principal_axes": [{"axis": "-0.95 0.00 -0.31", "force_constant_eV/Å²": 10.5, "own_wavenumber_cm⁻¹": 352, "quartiles_cm⁻¹": [290, 330, 360]}, {"axis": "-0.01 1.00 0.01", "force_constant_eV/Å²": 9.24, "own_wavenumber_cm⁻¹": 331, "quartiles_cm⁻¹": [260, 330, 360]}, {"axis": "0.31 0.01 -0.95", "force_constant_eV/Å²": 5.84, "own_wavenumber_cm⁻¹": 263, "quartiles_cm⁻¹": [200, 230, 300]}]}], "own_wavenumber_of_Na#1_along_its_stiffest_axis": {"by_method_with_80_sites_and_one_k_point_cm⁻¹": {"r²SCAN": 356, "HSE06": 344, "PBEsol": 342, "RPBE": 359}, "methods'_range_as_%_of_their_mean": 5.0}, "bonds_by_method_with_80_sites_and_one_k_point_Å": {"Na#1–O#2": {"r²SCAN": 2.106, "HSE06": 2.114, "PBEsol": 2.108, "RPBE": 2.096}}, "host_crystal": {"primitive_cell_Å": ["0.0000 3.0398 0.0000", "-1.3888 0.0000 5.6410", "6.1283 -1.5199 0.0022"], "supercell_matrices": {"170 sites": [[-2, -2, -1], [-4, 1, 0], [1, -1, -2]], "80 sites": [[-1, 1, -1], [2, 0, -1], [-3, -1, -1]]}}, "run_times": ["r²SCAN relaxation, force constants and local modes, in VASP, in the small cell (80 atoms): 3,425 s on 16 vCPUs (AMD EPYC).", "r²SCAN relaxation, force constants and local modes, in VASP, in the main cell (170 atoms): 3,939 s on 32 vCPUs (AMD EPYC).", "r²SCAN relaxation and displacements, in VASP, in the small cell (80 atoms): 1,373 s on 16 vCPUs (AMD EPYC).", "HSE06 relaxation and displacements, in VASP, in the small cell (80 atoms): 2,583 s on 32 vCPUs (Intel Xeon).", "PBEsol relaxation and displacements, in VASP, in the small cell (80 atoms): 264 s on 16 vCPUs (Intel Xeon).", "RPBE relaxation and displacements, in VASP, in the small cell (80 atoms): 664 s on 16 vCPUs (AMD EPYC).", "r²SCAN single point at another spin, in VASP, in the small cell (80 atoms): 341 s on 16 vCPUs (Intel Xeon)."]}